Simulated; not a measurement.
{"formula": "Cs3Re4O4(PO4)3", "space_group": "P-43m", "property": "orbital make-up of the electronic states", "method": {"name": "r²SCAN, with Löwdin's projections of the states", "program": "our DFT code", "known_error": "In our tests on 61 crystals, our DFT code and VASP agreed within 0.05 eV on a centre and 1 point on a share nine times in ten, but another choice of orbitals often changes a share by 10 to 60% of itself, and typically moves a centre by 0.1 eV, or by 0.3 for an early metal's d and 0.7 for a metal's p."}, "notes": ["Our DFT code projects the states on free atoms' orbitals, made orthogonal by Löwdin's method, and our own script averages over energy, so counts and shares are approximate.", "A shell's centre is the mean energy of the middle 80% of its filled states, over all its element's atoms, and its marks are the means around their 10% and 90% points. Its count includes its share of the bonds, so a formally empty shell has one too.", "Energies are from the valence-band top, and states are counted down to −12 eV, or −17 for Cs 5p. A shell may have gaps between its marks, so its centre is a mean and needn't be a level. Weight in a distant band can pull a mark far out, and the centre too.", "The shares of the highest filled and the lowest empty state are means over any states that are degenerate with them. Those within 0.3 eV can differ, since a flatter band nearby can outweigh that state.", "The rest of the states lies in shells that aren't named, such as most elements' outer s, or in no orbital, as between the atoms. Most metals' empty p shells aren't projected on, so their neighbours' counts and shares take in part of that weight.", "The empty d shell of Cs isn't projected on, so the other atoms' shares take in part of that weight.", "These states are calculated without spin–orbit coupling, which would split Cs 5p and Re 5d.", "The remaining notes are on the crystal's structure and ground state.", "r²SCAN can choose the wrong magnetic order, or give one to a crystal that really has none."], "caution": "Some of these results are doubtful; see the notes after them.", "values": {"filled_shells": {"Cs 5p": {"electrons_per_atom": 6.0, "centre_eV": -10.02, "lower_mark_eV": -10.3, "upper_mark_eV": -9.0}, "Re 5d": {"electrons_per_atom": 4.8, "centre_eV": -5.3, "lower_mark_eV": -9.4, "upper_mark_eV": -1.4}, "P 3p": {"electrons_per_atom": 1.0, "centre_eV": -9.19, "lower_mark_eV": -10.3, "upper_mark_eV": -5.9}, "O 2p": {"electrons_per_atom": 4.9, "centre_eV": -6.67, "lower_mark_eV": -9.8, "upper_mark_eV": -4.4}}, "shares_within_0.3_eV_of_the_valence_band_top_percent": {"Re 5d": 71, "O 2p": 23, "P 3p": 1, "the rest": 5}, "shares_within_0.3_eV_of_the_conduction_band_bottom_percent": {"Re 5d": 72, "O 2p": 21, "P 3p": 2, "the rest": 5}, "shares_of_the_highest_filled_state_percent": {"Re 5d": 70, "O 2p": 26, "P 3p": 1, "the rest": 3}, "shares_of_the_lowest_empty_state_percent": {"Re 5d": 70, "O 2p": 21, "P 3p": 2, "the rest": 7}, "other_spins_edge_below_the_valence_band_top_eV": 1.57, "other_spins_edge_above_the_conduction_band_bottom_eV": 0.35, "top_and_bottom_have_opposite_spins": false}, "structure": {"cell": {"a": 7.693}, "sites": [["Cs", "3c", 0, 0.5, 0.5], ["Re", "4e", 0.1172, 0.1172, 0.1172], ["P", "3d", 0.5, 0, 0], ["O", "4e", 0.8522, 0.8522, 0.8522], ["O", "12i", 0.1173, 0.1173, 0.3864]], "relaxed_in": "r²SCAN", "starting_structure": "a guess, made by putting other elements into another crystal's structure, and relaxing or resizing it with learned potentials"}, "ground_state": {"method": "r²SCAN", "program": "our DFT code", "energy_above_hull_meV_per_atom": 49, "magnetic_order": "ferromagnetic", "kind_of_order_is_decided_in_this_method": false}, "notes_on_the_results": {"notes": ["What a shell has below the lowest energy that is counted, as in the 2s bands of N, O and F, is left out, so its count can be short. That limit may run through a band here, so the marks and centres of P 3p may depend on it.", "The highest energy at which Cs 5p holds most of the states is −9.83 eV, with no empty range between that and the next filled states.", "The remaining notes are on the crystal's structure and ground state.", "The magnetic order is undecided, since the lowest states are too close to rank with confidence.", "A distortion to a lower symmetry strains the crystal by up to 1.0% and shifts atoms by up to 0.04 Å, which is averaged out in the structure that is given.", "In r²SCAN, a gap as narrow as this crystal's is often half the real one, or less."]}, "run_times": {"this_property": ["Our DFT code, r²SCAN single point with density of states (26 atoms, 4×4×4 k-mesh, 392-point k-mesh for the density of states, spin-polarised): 73 s on 16 vCPUs (AMD EPYC)."]}}